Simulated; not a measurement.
{"formula": "Hf2CuC", "space_group": "Cmcm", "property": "orbital make-up of the electronic states", "method": {"name": "r²SCAN, with Löwdin's projections of the states", "program": "our DFT code", "known_error": "In our tests on 61 crystals, our DFT code and VASP agreed within 0.05 eV on a centre and 1 point on a share nine times in ten, but another choice of orbitals often changes a share by 10 to 60% of itself, and typically moves a centre by 0.1 eV, or by 0.3 for an early metal's d and 0.7 for a metal's p."}, "notes": ["Our DFT code projects the states on free atoms' orbitals, made orthogonal by Löwdin's method, and our own script averages over energy, so counts and shares are approximate.", "A shell's centre is the mean energy of the middle 80% of its filled states, over all its element's atoms, and its marks are the means around their 10% and 90% points. Its count includes its share of the bonds, so a formally empty shell has one too.", "Energies are from the Fermi level, and states are counted down to −12 eV, or −17 for Hf 5d and C 2p. A shell may have gaps between its marks, so its centre is a mean and needn't be a level. Weight in a distant band can pull a mark far out, and the centre too.", "Densities of states are of both spins, and are converged to about 5%, except beside narrow peaks and in dips. Those at the Fermi level are averaged over about 0.1 eV, so beside a steep edge they take in its tail.", "The rest of the states lies in shells that aren't named, such as most elements' outer s, or in no orbital, as between the atoms. Most metals' empty p shells aren't projected on, so their neighbours' counts and shares take in part of that weight.", "These states are calculated without spin–orbit coupling, which would split Hf 5d."], "structure": {"cell": {"a": 3.225, "b": 16.367, "c": 4.526}, "sites": [["Hf", "4c", 0, 0.0965, 0.25], ["Hf", "4c", 0, 0.2923, 0.25], ["Cu", "4c", 0, 0.4599, 0.25], ["C", "4c", 0, 0.6948, 0.25]], "relaxed_in": "r²SCAN", "starting_structure": "a guess, made by putting other elements into a known structure and scaling its cell"}, "values": {"filled_shells": {"Hf 5d": {"electrons_per_atom": 3.0, "centre_eV": -2.8, "lower_mark_eV": null, "upper_mark_eV": -0.5}, "Cu 3d": {"electrons_per_atom": 9.7, "centre_eV": -3.28, "lower_mark_eV": -4.0, "upper_mark_eV": -2.5}, "C 2p": {"electrons_per_atom": 3.3, "centre_eV": -3.5, "lower_mark_eV": -5.4, "upper_mark_eV": -2.1}}, "states_at_the_fermi_level_per_eV_per_atom": 0.47, "mean_states_per_eV_per_atom_in_ranges_from_the_fermi_level": {"−1.5 to 0 eV": 0.48, "−0.3 to 0 eV": 0.43, "0 to 0.3 eV": 0.44, "0 to 1.5 eV": 0.43}, "shares_at_the_fermi_level_percent": {"Hf 5d": 71, "C 2p": 6, "Cu 3d": 5, "the rest": 18}, "states_at_the_fermi_level_per_eV_per_atom_of_its_element": {"Hf 5d": 0.67, "Cu 3d": 0.097, "C 2p": 0.11}}, "ground_state": {"method": "r²SCAN", "program": "our DFT code", "energy_above_hull_meV_per_atom": 51, "magnetic_order": "none"}, "notes_on_the_results": {"notes": ["Part of Hf 5d lies far down, among the s bands, which pull its lower mark down to −7.5 eV, so that isn't given as a value.", "Within 1.5 eV of the Fermi level the density of states, per eV and atom and averaged over about 0.1 eV, is highest (0.78) at −0.70 eV. It stays above half of that from −1.23 to −0.48 eV. Within 1.5 eV of the Fermi level it is lowest (0.22) at −1.45 eV."]}, "run_times": {"this_property": ["Our DFT code, r²SCAN single point with density of states (8 atoms, 968 k-points, 6,615-point k-mesh for the density of states): 50 s on 16 vCPUs (AMD EPYC)."]}}